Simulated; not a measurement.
{"formula": "Ca2Rh12Si7", "space_group": "P-6", "property": "orbital make-up of the electronic states", "method": {"name": "r²SCAN, with Löwdin's projections of the states", "program": "our DFT code", "known_error": "In our tests on 61 crystals, our DFT code and VASP agreed within 0.05 eV on a centre and 1 point on a share nine times in ten, but another choice of orbitals often changes a share by 10 to 60% of itself, and typically moves a centre by 0.1 eV, or by 0.3 for an early metal's d and 0.7 for a metal's p."}, "notes": ["Our DFT code projects the states on free atoms' orbitals, made orthogonal by Löwdin's method, and our own script averages over energy, so counts and shares are approximate.", "A shell's centre is the mean energy of the middle 80% of its filled states, over all its element's atoms, and its marks are the means around their 10% and 90% points. Its count includes its share of the bonds, so a formally empty shell has one too.", "Energies are from the Fermi level, and states are counted down to −12 eV, or −17 for Si 3p. A shell may have gaps between its marks, so its centre is a mean and needn't be a level. Weight in a distant band can pull a mark far out, and the centre too.", "Densities of states are of both spins, and are converged to about 5%, except beside narrow peaks and in dips. Those at the Fermi level are averaged over about 0.1 eV, so beside a steep edge they take in its tail.", "The rest of the states lies in shells that aren't named, such as most elements' outer s, or in no orbital, as between the atoms. Most metals' empty p shells aren't projected on, so their neighbours' counts and shares take in part of that weight.", "The empty d shell of Ca is projected on for the shares, and not for the counts.", "The d shell of Ca is wide enough to take in part of the neighbours' states, so its weight at the Fermi level can be too high."], "caution": "The crystal's structure or ground state is in some doubt; see the notes after the results.", "structure": {"cell": {"a": 9.604, "c": 3.86}, "sites": [["Ca", "1a", 0, 0, 0], ["Ca", "1d", "1/3", "2/3", 0.5], ["Rh", "3j", 0.1051, 0.3977, 0], ["Rh", "3j", 0.3908, 0.2115, 0], ["Rh", "3k", 0.0526, 0.7726, 0.5], ["Rh", "3k", 0.5426, 0.1101, 0.5], ["Si", "1e", "2/3", "1/3", 0], ["Si", "3j", 0.0691, 0.6243, 0], ["Si", "3k", 0.2697, 0.043, 0.5]], "relaxed_in": "r²SCAN", "starting_structure": "a guess, made by putting other elements into another crystal's structure, and relaxing or resizing it with learned potentials"}, "values": {"filled_shells": {"Rh 4d": {"electrons_per_atom": 8.4, "centre_eV": -2.9, "lower_mark_eV": -5.4, "upper_mark_eV": -1.0}, "Si 3p": {"electrons_per_atom": 2.7, "centre_eV": -4.12, "lower_mark_eV": -5.9, "upper_mark_eV": -1.2}}, "states_at_the_fermi_level_per_eV_per_atom": 0.46, "mean_states_per_eV_per_atom_in_ranges_from_the_fermi_level": {"−1.5 to 0 eV": 0.8, "−0.3 to 0 eV": 0.44, "0 to 0.3 eV": 0.44, "0 to 1.5 eV": 0.41}, "shares_at_the_fermi_level_percent": {"Rh 4d": 67, "Si 3p": 18, "Ca 3d": 4, "the rest": 10}, "states_at_the_fermi_level_per_eV_per_atom_of_its_element": {"Ca 3d": 0.19, "Rh 4d": 0.55, "Si 3p": 0.26}}, "ground_state": {"method": "r²SCAN", "program": "our DFT code", "energy_above_hull_meV_per_atom": 0, "magnetic_order": "none"}, "notes_on_the_results": {"notes": ["Within 1.5 eV of the Fermi level the density of states, per eV and atom and averaged over about 0.1 eV, is highest (1.32) at −1.35 eV. Within 1.5 eV of the Fermi level it is lowest (0.26) at +0.45 eV.", "The remaining notes are on the crystal's structure and ground state.", "Learned potentials relaxed some other structures of this formula and put them higher, and DFT didn't calculate them, so one may still be lower."]}, "run_times": {"this_property": ["Our DFT code, r²SCAN single point with density of states, 2 runs (21 atoms, 225 k-points, 1,088-point k-mesh for the density of states): 65 to 90 s each on 16 vCPUs (AMD EPYC).", "Of these, the runs added for the analysis of the shells (methods run: r²SCAN) used 24 vCPU-minutes.", "Of these, the runs added for the analysis of the Fermi level (methods run: r²SCAN) used 17 vCPU-minutes.", "A calculation may also rest on runs that weren't added for it."]}}